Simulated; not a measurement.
{"material": "F-43m GaAs(110) on Fm-3m ZrO₂(110)", "family": "junctions of semiconductors and insulators", "design": {"substrate": "ZrO2 Fm-3m", "film": "GaAs", "fit": 1}, "method": "One abrupt interface between two stoichiometric slabs in vacuum, at 0 K, with the film strained to the substrate. Indices are on the axes of each space group's standard setting. Each crystal was relaxed beforehand in r²SCAN+rVV10 in VASP. The learned potential PET-MAD ranked its faces and endings, and with D3 chose the arrangement, and but for magnetic metals and some other magnets set the film's thinning and inner displacements and each slab's far face, which DFT holds as they are. r²SCAN+rVV10 in our DFT code (PAW, 480 eV, dipole correction) relaxed up to 6 Å on each side of the interface, and the same atoms of each slab alone, for up to three pairs of endings. The values are those of the pair with the highest work of separation less the cost of its two cuts, which is the potential's less what the bare slabs gain in DFT. Band edges are those of the unstrained bulk crystals in HSE06, plus any spin–orbit shift from r²SCAN in VASP, lined up by the atoms' potentials in each slab's middle, and followed to the interface along any field there.", "check_against_measurements": {"summary": "The valence offsets were compared with published measurements on 103 pairs, whatever face was measured, and the conduction offsets on 40, many of them derived from measured gaps. They were 0.91 and 0.93 eV off (root mean square). Half of the valence offsets were within 0.38 eV, but 19 missed by over 1 eV, and the worst by 3.9 eV. Sorted afterwards, those with a face that is said to be made neutral by a partly filled plane, or with a warning of a field, did no better than predicting no change, and those with a gap of over 6 eV were about 1.2 eV off. The work and the dipole are unchecked. About a fifth of the library was added after this comparison: most of its magnets, ordered alloys and semimetals, every crystal of over 24 atoms, and those with Pr, Nd or a noble gas.", "properties": {"valence offset": {"bar": "missed, with a mean error in a change of 0.92 eV, against a bar of 0.35 and 1.76 for predicting no change", "least_change_taken_as_resolved": "0.95 eV"}, "conduction offset": {"bar": "missed, with a mean error in a change of 0.70 eV, against a bar of 0.35 and 1.42 for predicting no change", "least_change_taken_as_resolved": "0.95 eV"}}}, "known_limit": "Our DFT code often warns that a k-mesh, which is shifted off Γ, lacks the crystal's symmetry. For 107 bulk crystals with that warning, the HSE06 gaps were within 0.1 eV of VASP's. Its effect on the slabs is untested.", "warnings": ["Nothing tests how far the two crystals would react in time, or whether this interface could be grown. Other faces, endings or oxygen contents can give very different values."], "caution": "Some of these results are doubtful; see the notes after them.", "substrate": {"formula": "ZrO2", "space_group": "Fm-3m", "lattice_lengths_A": [5.081, 5.081, 5.081], "face": "(110)", "cells_in_the_ending": 1, "outer_planes_before_relaxing": "ZrO₂, ZrO₂ at 1.8 Å", "on_the_relaxed_bare_face": "each element's outermost atom lies at a depth of 0.0 Å for O and 0.3 Å for Zr", "hse06_gap_eV": 5.0, "r2scan_rvv10_gap_without_spin_orbit_coupling_eV": 3.89, "spin_orbit_coupling_included": true, "bare_ionisation_energy_eV": 6.54, "bare_electron_affinity_eV": 1.54}, "film": {"formula": "GaAs", "space_group": "F-43m", "lattice_lengths_A": [5.65, 5.65, 5.65], "face": "(110)", "cells_in_the_ending": 1, "outer_planes_before_relaxing": "GaAs, GaAs at 2.0 Å", "on_the_relaxed_bare_face": "each element's outermost atom lies at a depth of 0.0 Å for As and 0.7 Å for Ga", "note": "The lattice lengths are the unstrained crystal's, and the bare levels the strained film's.", "hse06_gap_eV": 1.31, "r2scan_rvv10_gap_without_spin_orbit_coupling_eV": 1.02, "spin_orbit_coupling_included": true, "bare_ionisation_energy_eV": 5.27, "bare_electron_affinity_eV": 3.97}, "fit": "3 cells of GaAs(110) on 4 of ZrO₂(110), with [1-1-2] along [1-10], in 73.0 Å² and 204 atoms; the film is strained by +3.8% and +3.8% in the plane and −1.8% along its normal", "values": {"valence_offset_eV": 2.7, "conduction_offset_eV": -0.99, "work_of_separation_J_per_m2": 0.74, "shortest_distance_across_A": 1.8, "interface_dipole_eV": 1.43, "alignment": "straddling (type I), with the lower conduction edge in GaAs and the higher valence edge in GaAs"}, "standard_errors": {}, "definitions": {"valence_offset_eV": "The film's valence edge less the substrate's.", "conduction_offset_eV": "The film's conduction edge less the substrate's.", "work_of_separation_J_per_m2": "The energy to part the interface into two relaxed slabs, with the film still strained.", "shortest_distance_across_A": "The shortest distance between an atom of the substrate and one of the film.", "interface_dipole_eV": "How far joining raises the film's levels against the substrate's, from where a common vacuum level puts them."}, "search": ["the learned potential PET-MAD, with D3's dispersion, relaxed 32 placings, and has a work of separation of 0.76 J/m² for this one", "ZrO₂ ends, before relaxing and in one cell of its face, in ZrO₂, ZrO₂ at 1.8 Å", "GaAs ends, before relaxing and in one cell of its face, in GaAs, GaAs at 2.0 Å"], "other_endings": [], "bonding": "shortest distance across 1.80 Å (Ga–O, the film's atom first); contacts within 1.17 times their covalent radii and 0.7 Å of both atoms' shortest: Ga–O 1.4 per nm² at 1.80 Å, As–Zr 2.7 per nm² at 3.01–3.16 Å", "structure": {"cell_A": [[7.185, 0.0, 0.0], [0.0, 10.161, 0.0], [0.0, 0.0, 56.0]], "symbols": "Zr O O Zr O O Zr O O Zr O O Zr O O Zr O O Zr O O Zr O O Zr O O Zr O O Zr O O Zr O O Zr O O Zr O O Zr O O Zr O O Zr O O Zr O O Zr O O Zr O O Zr O O Zr O O Zr O O Zr O O Zr O O Zr O O Zr O O Zr O O Zr O O Zr O O Zr O O Zr O O Zr O O Zr O O Zr O O Zr O O Zr O O Zr O O Zr O O Zr O O Zr O O Zr O O Zr O O Zr O O Ga As Ga As Ga As Ga As Ga As Ga As Ga As Ga As Ga As Ga As Ga As Ga As Ga As Ga As Ga As Ga As Ga As Ga As Ga As Ga As Ga As Ga As Ga As Ga As Ga As Ga As Ga As Ga As Ga As Ga As Ga As Ga As Ga As Ga As Ga As Ga As", "substrate_atoms": 132, "positions_from_the_learned_potential_A": [[0.0, 10.16, 6.91], [1.8, 1.23, 6.65], [1.8, 3.86, 6.65], [1.8, 2.54, 8.3], [0.0, 3.8, 8.48], [0.0, 1.27, 8.48], [7.18, 0.0, 10.35], [1.8, 1.27, 10.28], [1.8, 3.82, 10.28], [1.8, 2.54, 12.07], [0.0, 3.81, 12.07], [0.0, 1.27, 12.07], [0.0, 0.0, 13.86], [1.8, 1.27, 13.86], [1.8, 3.81, 13.86], [1.8, 2.54, 15.66], [0.0, 3.81, 15.66], [0.0, 1.27, 15.66], [0.0, 0.0, 17.46], [1.8, 1.27, 17.46], [1.8, 3.81, 17.46], [1.8, 2.54, 19.25], [0.0, 3.81, 19.25], [0.0, 1.27, 19.25], [7.14, 0.03, 20.96], [1.81, 1.42, 21.05], [1.79, 3.96, 21.09], [1.81, 2.46, 23.02], [7.1, 3.59, 22.84], [0.04, 1.08, 22.82], [0.0, 10.01, 24.41], [1.73, 1.15, 24.7], [1.78, 4.03, 24.56], [0.0, 5.08, 6.91], [1.8, 6.31, 6.65], [1.8, 8.94, 6.65], [1.8, 7.62, 8.3], [0.0, 8.88, 8.48], [0.0, 6.35, 8.48], [7.18, 5.08, 10.35], [1.8, 6.35, 10.28], [1.8, 8.9, 10.28], [1.8, 7.62, 12.07], [0.0, 8.89, 12.07], [0.0, 6.35, 12.07], [0.0, 5.08, 13.86], [1.8, 6.35, 13.86], [1.8, 8.89, 13.86], [1.8, 7.62, 15.66], [0.0, 8.89, 15.66], [0.0, 6.35, 15.66], [0.0, 5.08, 17.46], [1.8, 6.35, 17.46], [1.8, 8.89, 17.46], [1.8, 7.62, 19.25], [0.0, 8.89, 19.25], [0.0, 6.35, 19.25], [0.01, 5.07, 21.02], [1.8, 6.48, 20.97], [1.8, 9.02, 21.1], [1.81, 7.67, 22.72], [7.08, 8.73, 22.77], [0.32, 6.16, 23.0], [7.07, 4.85, 24.52], [3.26, 5.82, 26.21], [1.75, 8.72, 24.53], [3.59, 10.16, 6.91], [5.39, 1.23, 6.65], [5.39, 3.86, 6.65], [5.39, 2.54, 8.3], [3.59, 3.8, 8.48], [3.59, 1.27, 8.48], [3.59, 0.0, 10.35], [5.39, 1.27, 10.28], [5.39, 3.82, 10.28], [5.39, 2.54, 12.07], [3.59, 3.81, 12.07], [3.59, 1.27, 12.07], [3.59, 0.0, 13.86], [5.39, 1.27, 13.86], [5.39, 3.81, 13.86], [5.39, 2.54, 15.66], [3.59, 3.81, 15.66], [3.59, 1.27, 15.66], [3.59, 0.0, 17.46], [5.39, 1.27, 17.46], [5.39, 3.81, 17.46], [5.39, 2.54, 19.25], [3.59, 3.81, 19.25], [3.59, 1.27, 19.25], [3.62, 0.05, 20.98], [5.37, 1.42, 21.09], [5.39, 4.0, 20.95], [5.37, 2.37, 23.03], [3.66, 3.57, 22.81], [3.52, 1.06, 22.89], [3.57, 9.98, 24.53], [5.4, 1.09, 24.59], [5.42, 3.69, 24.76], [3.59, 5.08, 6.91], [5.39, 6.31, 6.65], [5.39, 8.94, 6.65], [5.39, 7.62, 8.3], [3.59, 8.88, 8.48], [3.59, 6.35, 8.48], [3.59, 5.08, 10.35], [5.39, 6.35, 10.28], [5.39, 8.9, 10.28], [5.39, 7.62, 12.07], [3.59, 8.89, 12.07], [3.59, 6.35, 12.07], [3.59, 5.08, 13.86], [5.39, 6.35, 13.86], [5.39, 8.89, 13.86], [5.39, 7.62, 15.66], [3.59, 8.89, 15.66], [3.59, 6.35, 15.66], [3.59, 5.08, 17.46], [5.39, 6.35, 17.46], [5.39, 8.89, 17.46], [5.39, 7.62, 19.25], [3.59, 8.89, 19.25], [3.59, 6.35, 19.25], [3.59, 5.04, 21.04], [5.41, 6.5, 21.21], [5.37, 9.08, 20.93], [5.37, 7.53, 23.04], [3.68, 8.75, 22.83], [3.36, 6.2, 23.0], [3.74, 4.92, 24.6], [5.47, 6.18, 24.49], [5.39, 8.84, 24.78], [3.5, 3.2, 48.7], [1.34, 2.18, 49.35], [0.25, 2.96, 47.27], [5.07, 2.09, 47.2], [3.83, 2.97, 45.23], [1.45, 2.12, 45.25], [0.24, 2.97, 43.28], [5.06, 2.1, 43.28], [3.84, 2.97, 41.32], [1.47, 2.1, 41.32], [0.24, 2.97, 39.35], [5.06, 2.1, 39.35], [3.84, 2.97, 37.39], [1.47, 2.1, 37.39], [0.24, 2.97, 35.43], [5.06, 2.1, 35.43], [3.84, 2.97, 33.47], [1.47, 2.1, 33.47], [0.23, 2.99, 31.52], [5.05, 2.11, 31.51], [3.86, 3.0, 29.51], [1.49, 2.11, 29.57], [7.1, 3.14, 28.03], [4.93, 2.15, 27.45], [5.89, 6.58, 48.7], [3.74, 5.57, 49.35], [2.65, 6.35, 47.27], [0.28, 5.48, 47.2], [6.22, 6.36, 45.23], [3.85, 5.5, 45.25], [2.64, 6.36, 43.28], [0.27, 5.49, 43.28], [6.23, 6.36, 41.32], [3.86, 5.49, 41.32], [2.64, 6.36, 39.35], [0.27, 5.49, 39.35], [6.23, 6.36, 37.39], [3.86, 5.49, 37.39], [2.64, 6.36, 35.43], [0.27, 5.49, 35.43], [6.23, 6.36, 33.47], [3.86, 5.49, 33.47], [2.62, 6.36, 31.51], [0.24, 5.51, 31.47], [6.17, 6.32, 29.44], [3.83, 5.51, 29.57], [2.52, 6.46, 27.72], [0.19, 5.5, 27.44], [1.1, 9.97, 48.7], [6.13, 8.96, 49.35], [5.04, 9.74, 47.27], [2.68, 8.87, 47.2], [1.43, 9.75, 45.23], [6.24, 8.89, 45.25], [5.03, 9.74, 43.28], [2.67, 8.88, 43.28], [1.44, 9.74, 41.32], [6.26, 8.88, 41.32], [5.03, 9.74, 39.35], [2.67, 8.88, 39.35], [1.44, 9.74, 37.39], [6.26, 8.88, 37.39], [5.03, 9.74, 35.43], [2.67, 8.88, 35.43], [1.44, 9.74, 33.47], [6.26, 8.88, 33.47], [5.04, 9.74, 31.51], [2.67, 8.89, 31.5], [1.49, 9.77, 29.49], [6.34, 8.84, 29.56], [4.75, 9.98, 28.14], [2.65, 8.99, 27.48]], "relaxed_positions_A": [[0.0, 10.16, 6.91], [1.8, 1.23, 6.65], [1.8, 3.86, 6.65], [1.8, 2.54, 8.3], [0.0, 3.8, 8.48], [0.0, 1.27, 8.48], [7.18, 0.0, 10.35], [1.8, 1.27, 10.28], [1.8, 3.82, 10.28], [1.8, 2.54, 12.07], [0.0, 3.81, 12.07], [0.0, 1.27, 12.07], [0.0, 0.0, 13.86], [1.8, 1.27, 13.86], [1.8, 3.81, 13.86], [1.8, 2.54, 15.66], [0.0, 3.81, 15.66], [0.0, 1.27, 15.66], [0.0, 0.0, 17.46], [1.8, 1.27, 17.46], [1.8, 3.81, 17.46], [1.8, 2.54, 19.25], [0.0, 3.81, 19.25], [0.0, 1.27, 19.25], [7.14, 0.03, 20.97], [1.81, 1.43, 21.05], [1.79, 3.97, 21.09], [1.81, 2.45, 23.03], [7.09, 3.58, 22.82], [0.04, 1.07, 22.83], [-0.0, 9.99, 24.42], [1.73, 1.12, 24.71], [1.79, 3.99, 24.55], [0.0, 5.08, 6.91], [1.8, 6.31, 6.65], [1.8, 8.94, 6.65], [1.8, 7.62, 8.3], [0.0, 8.88, 8.48], [0.0, 6.35, 8.48], [7.18, 5.08, 10.35], [1.8, 6.35, 10.28], [1.8, 8.9, 10.28], [1.8, 7.62, 12.07], [0.0, 8.89, 12.07], [0.0, 6.35, 12.07], [0.0, 5.08, 13.86], [1.8, 6.35, 13.86], [1.8, 8.89, 13.86], [1.8, 7.62, 15.66], [0.0, 8.89, 15.66], [0.0, 6.35, 15.66], [0.0, 5.08, 17.46], [1.8, 6.35, 17.46], [1.8, 8.89, 17.46], [1.8, 7.62, 19.25], [0.0, 8.89, 19.25], [0.0, 6.35, 19.25], [0.01, 5.06, 21.04], [1.8, 6.48, 20.97], [1.79, 9.03, 21.09], [1.8, 7.66, 22.72], [7.07, 8.72, 22.77], [0.32, 6.16, 23.01], [7.06, 4.83, 24.52], [3.25, 5.82, 26.19], [1.74, 8.7, 24.52], [3.59, 10.16, 6.91], [5.39, 1.23, 6.65], [5.39, 3.86, 6.65], [5.39, 2.54, 8.3], [3.59, 3.8, 8.48], [3.59, 1.27, 8.48], [3.59, 0.0, 10.35], [5.39, 1.27, 10.28], [5.39, 3.82, 10.28], [5.39, 2.54, 12.07], [3.59, 3.81, 12.07], [3.59, 1.27, 12.07], [3.59, 0.0, 13.86], [5.39, 1.27, 13.86], [5.39, 3.81, 13.86], [5.39, 2.54, 15.66], [3.59, 3.81, 15.66], [3.59, 1.27, 15.66], [3.59, 0.0, 17.46], [5.39, 1.27, 17.46], [5.39, 3.81, 17.46], [5.39, 2.54, 19.25], [3.59, 3.81, 19.25], [3.59, 1.27, 19.25], [3.62, 0.05, 20.99], [5.37, 1.44, 21.1], [5.39, 4.02, 20.92], [5.36, 2.34, 23.07], [3.67, 3.56, 22.8], [3.52, 1.05, 22.91], [3.55, 9.94, 24.54], [5.4, 1.05, 24.62], [5.42, 3.67, 24.77], [3.59, 5.08, 6.91], [5.39, 6.31, 6.65], [5.39, 8.94, 6.65], [5.39, 7.62, 8.3], [3.59, 8.88, 8.48], [3.59, 6.35, 8.48], [3.59, 5.08, 10.35], [5.39, 6.35, 10.28], [5.39, 8.9, 10.28], [5.39, 7.62, 12.07], [3.59, 8.89, 12.07], [3.59, 6.35, 12.07], [3.59, 5.08, 13.86], [5.39, 6.35, 13.86], [5.39, 8.89, 13.86], [5.39, 7.62, 15.66], [3.59, 8.89, 15.66], [3.59, 6.35, 15.66], [3.59, 5.08, 17.46], [5.39, 6.35, 17.46], [5.39, 8.89, 17.46], [5.39, 7.62, 19.25], [3.59, 8.89, 19.25], [3.59, 6.35, 19.25], [3.59, 5.05, 21.06], [5.41, 6.52, 21.2], [5.38, 9.1, 20.92], [5.37, 7.51, 23.07], [3.68, 8.73, 22.82], [3.36, 6.19, 23.01], [3.73, 4.9, 24.61], [5.47, 6.14, 24.49], [5.38, 8.8, 24.78], [3.54, 3.24, 48.68], [1.39, 2.22, 49.33], [0.29, 3.0, 47.25], [5.12, 2.13, 47.19], [3.87, 3.02, 45.21], [1.49, 2.16, 45.23], [0.29, 3.01, 43.26], [5.11, 2.14, 43.26], [3.88, 3.01, 41.3], [1.51, 2.14, 41.3], [0.29, 3.01, 39.34], [5.11, 2.14, 39.34], [3.88, 3.01, 37.37], [1.51, 2.14, 37.37], [0.29, 3.01, 35.41], [5.11, 2.14, 35.41], [3.88, 3.01, 33.45], [1.51, 2.14, 33.45], [0.28, 3.03, 31.51], [5.09, 2.15, 31.5], [3.9, 3.05, 29.53], [1.55, 2.14, 29.55], [7.15, 3.19, 28.04], [4.97, 2.21, 27.47], [5.94, 6.63, 48.68], [3.78, 5.61, 49.33], [2.69, 6.39, 47.25], [0.33, 5.52, 47.19], [6.27, 6.4, 45.21], [3.89, 5.54, 45.23], [2.68, 6.4, 43.26], [0.32, 5.53, 43.26], [6.28, 6.4, 41.3], [3.91, 5.53, 41.3], [2.68, 6.4, 39.34], [0.32, 5.53, 39.34], [6.28, 6.4, 37.37], [3.91, 5.53, 37.37], [2.68, 6.4, 35.41], [0.32, 5.53, 35.41], [6.28, 6.4, 33.45], [3.91, 5.53, 33.45], [2.67, 6.4, 31.5], [0.29, 5.55, 31.44], [6.21, 6.35, 29.43], [3.87, 5.55, 29.56], [2.56, 6.5, 27.71], [0.24, 5.54, 27.42], [1.15, 10.01, 48.68], [6.18, 9.0, 49.33], [5.08, 9.78, 47.25], [2.72, 8.91, 47.19], [1.48, 9.79, 45.21], [6.28, 8.93, 45.23], [5.08, 9.78, 43.26], [2.71, 8.92, 43.26], [1.48, 9.78, 41.3], [6.3, 8.92, 41.3], [5.08, 9.78, 39.34], [2.71, 8.92, 39.34], [1.48, 9.78, 37.37], [6.3, 8.92, 37.37], [5.08, 9.78, 35.41], [2.71, 8.92, 35.41], [1.48, 9.78, 33.45], [6.3, 8.92, 33.45], [5.09, 9.78, 31.49], [2.71, 8.92, 31.47], [1.56, 9.81, 29.46], [6.41, 8.87, 29.54], [4.84, 10.03, 28.15], [2.75, 9.02, 27.46]], "largest_force_eV_per_A": 0.04}, "notes_on_the_results": {"warnings": ["The joined cell has rearranged, moving an atom of O in ZrO₂ by 2.2 Å, and another search could end elsewhere.", "The crystals have begun to react or mix, and the values include that. These atoms have lost at least half of their shortest bonds to their own crystal, and are bonded to the other: 1 O of ZrO₂ (from Zr to Ga)."]}, "run_times": ["structure search with the learned potential PET-MAD and D3 (204 atoms): 822 s on 16 vCPUs (AMD EPYC).", "r²SCAN+rVV10 potentials and edges of a bulk crystal in our DFT code, 2 runs (2 to 3 atoms): 3 to 9 s each on 16 vCPUs (AMD EPYC, Intel Xeon).", "HSE06 band edges of a bulk crystal in our DFT code, 2 runs (2 to 3 atoms): 7 to 11 s each on 16 vCPUs (Intel Xeon).", "r²SCAN+rVV10 relaxation of a slab in our DFT code, 3 runs (72 to 204 atoms): 104 to 987 s each on 16 vCPUs (AMD EPYC, Intel Xeon).", "r²SCAN+rVV10 single point of a slab in our DFT code, 3 runs (72 to 204 atoms): 68 to 344 s each on 16 vCPUs (AMD EPYC, Intel Xeon)."]}